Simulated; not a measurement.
{"formula": "Fr3Rb2AuSb2", "space_group": "R-3m", "property": "Bader charges", "method": {"name": "r²SCAN+rVV10, with Bader's analysis of the density", "program": "our DFT code", "known_error": "In our tests on over 100 crystals, our DFT code's and VASP's mean charges of an element differed by 0.01 e in the median, and by about 0.3 e at most, in perchlorates, where our DFT code's match a calculation with all the electrons."}, "notes": ["A Bader charge is not an oxidation state: in a salt it's usually smaller, and in an alloy it also counts how the atoms share the space.", "Our own script averages the atoms' charges, and gives any maximum of the density on a bond between two like atoms of a non-metal or metalloid to those atoms.", "The values leave out spin–orbit coupling.", "The remaining notes are on the crystal's structure and ground state.", "Nearly all the compounds of Fr from which the hull is built are copies of like elements' compounds, so a missing competing phase is likelier than usual.", "Without spin–orbit coupling, a narrow gap in r²SCAN+rVV10 of a compound of Sb, Te, Hg or Tl can be too wide as well as too narrow.", "With spin–orbit coupling a gap in r²SCAN+rVV10 is usually too narrow, so it needn't be nearer the real one than the gap without."], "values": {"mean_charges_e": {"Fr": 0.67, "Rb": 0.7, "Au": -0.8, "Sb": -1.31}, "mean_basin_volumes_Å3": {"Fr": 44.2, "Rb": 30.9, "Au": 34.9, "Sb": 57.7}}, "structure": {"cell": {"a": 6.356, "c": 29.586}, "sites": [["Fr", "3a", 0, 0, 0], ["Fr", "6c", 0, 0, 0.1387], ["Rb", "6c", 0, 0, 0.284], ["Au", "3b", 0, 0, 0.5], ["Sb", "6c", 0, 0, 0.4098]], "relaxed_in": "r²SCAN+rVV10", "starting_structure": "a guess, made by putting other elements into another crystal's structure, with its cell estimated from like compounds, by learned potentials and a fit to DFT's volumes"}, "ground_state": {"method": "r²SCAN+rVV10", "program": "our DFT code", "energy_above_hull_meV_per_atom": 0, "magnetic_order": "none"}, "run_times": {"this_property": ["Our DFT code, r²SCAN+rVV10 single point with Bader charges (8 atoms, 108 k-points): 50 s on 4 vCPUs (Intel Xeon)."]}}